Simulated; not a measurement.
{"formula": "Na2UPo3", "space_group": "C2/m", "property": "orbital make-up of the electronic states", "method": {"name": "r²SCAN+rVV10, with Löwdin's projections of the states", "program": "our DFT code", "known_error": "In our tests on 61 crystals, our DFT code and VASP agreed within 0.05 eV on a centre and 1 point on a share nine times in ten, but another choice of orbitals often changes a share by 10 to 60% of itself, and typically moves a centre by 0.1 eV, or by 0.3 for an early metal's d and 0.7 for a metal's p."}, "notes": ["Our DFT code projects the states on free atoms' orbitals, made orthogonal by Löwdin's method, and our own script averages over energy, so counts and shares are approximate.", "A shell's centre is the mean energy of the middle 80% of its filled states, over all its element's atoms, and its marks are the means around their 10% and 90% points. Its count includes its share of the bonds, so a formally empty shell has one too.", "Energies are from the Fermi level, and states are counted down to −12 eV, or −17 for U 6d and Po 6p. A shell may have gaps between its marks, so its centre is a mean and needn't be a level. Weight in a distant band can pull a mark far out, and the centre too.", "In reality the 5f states of U are much changed by spin–orbit coupling and by correlation, which are left out, so their figures are only a rough guide.", "Densities of states are of both spins, and are converged to about 5%, except beside narrow peaks and in dips. Those at the Fermi level are averaged over about 0.1 eV, so beside a steep edge they take in its tail.", "The rest of the states lies in shells that aren't named, such as most elements' outer s, or in no orbital, as between the atoms. Most metals' empty p shells aren't projected on, so their neighbours' counts and shares take in part of that weight.", "The d shell of U is wide enough to take in part of the neighbours' states, so its weight in the filled states and at the Fermi level can be too high.", "These states are calculated without spin–orbit coupling, which would split Po 6p.", "The remaining notes are on the crystal's structure and ground state.", "Nearly all the compounds of Po from which the hull is built are copies of like elements' compounds, so a missing competing phase is likelier than usual.", "A partly filled 5f shell has several states in r²SCAN, and a calculation can end in one that is up to 0.1 eV per atom above the lowest, with another gap and another ranking of the magnetic orders. In our tests, r²SCAN's volumes for metals with moments on uranium ran from 4% too small to 7% too large.", "DFT can miss strong correlation in the 5f bands of uranium, so the real states at the Fermi level may be quite different.", "The ground state's band edges weren't searched for again with spin–orbit coupling, so its gap with that may be too wide. The ground state's two gaps alone don't show whether spin–orbit coupling has inverted the bands.", "r²SCAN+rVV10 can give a metal moments that are too large, or that the real one lacks, and can choose the wrong order."], "caution": "The crystal's structure or ground state is in some doubt; see the notes after the results.", "structure": {"cell": {"a": 7.902, "b": 13.693, "c": 8.025, "beta": 109.21}, "sites": [["Na", "2a", 0, 0, 0], ["Na", "2d", 0, 0.5, 0.5], ["Na", "4g", 0, 0.3386, 0], ["U", "4h", 0, 0.1674, 0.5], ["Po", "4i", 0.232, 0, 0.7394], ["Po", "8j", 0.2455, 0.1741, 0.2604]], "relaxed_in": "r²SCAN+rVV10", "starting_structure": "a guess, made by putting other elements into another crystal's structure, with its cell estimated from like compounds, by learned potentials and a fit to DFT's volumes"}, "values": {"filled_shells": {"U 6d": {"electrons_per_atom": 2.3, "centre_eV": -2.89, "lower_mark_eV": -10.4, "upper_mark_eV": -1.3}, "U 5f": {"electrons_per_atom": 2.9, "centre_eV": -0.74, "lower_mark_eV": -1.6, "upper_mark_eV": -0.2}, "Po 6p": {"electrons_per_atom": 4.6, "centre_eV": -1.92, "lower_mark_eV": -3.2, "upper_mark_eV": -0.9}}, "states_at_the_fermi_level_per_eV_per_atom": 0.2, "mean_states_per_eV_per_atom_in_ranges_from_the_fermi_level": {"−1.5 to 0 eV": 0.91, "−0.3 to 0 eV": 0.31, "0 to 0.3 eV": 0.22, "0 to 1.5 eV": 0.52}, "shares_at_the_fermi_level_percent": {"U 5f": 73, "Po 6p": 19, "U 6d": 6, "the rest": 3}, "states_at_the_fermi_level_per_eV_per_atom_of_its_element": {"U 6d": 0.066, "U 5f": 0.87, "Po 6p": 0.074}}, "ground_state": {"method": "r²SCAN+rVV10", "program": "our DFT code", "energy_above_hull_meV_per_atom": 0, "magnetic_order": "antiferromagnetic", "kind_of_order_is_decided_in_this_method": false}, "notes_on_the_results": {"notes": ["Within 1.5 eV of the Fermi level the density of states, per eV and atom and averaged over about 0.1 eV, is highest (1.48) at +1.45 eV. Within 1.5 eV of the Fermi level it is lowest (0.12) at +0.30 eV.", "The remaining notes are on the crystal's structure and ground state.", "The ground state's moments on uranium are the spins alone, without the orbital moments that spin–orbit coupling brings. The real moments on uranium, and their order, may be quite different, and in many such metals they vanish.", "The magnetic order is undecided, since the lowest states are too close to rank with confidence.", "The ground state's bands, in r²SCAN+rVV10, touch or overlap only slightly, and that functional can close a real gap."]}, "run_times": {"this_property": ["Our DFT code, r²SCAN+rVV10 single point with density of states (24 atoms, 108 k-points, 500-point k-mesh for the density of states, spin-polarised): 6.8 min on 16 vCPUs (Intel Xeon)."]}}